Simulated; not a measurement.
{"series": "Light impurities in Nb₂N, at N vacancies", "what_changes": "the guest", "about": "These values are gathered from the members' own records, and the series may have further members that aren't given here. A pair of members is compared in the methods that have both. The methods disagree on it if two put it in opposite orders, each by more than any stated margin, and it's otherwise too close to tell if one is within that margin. Signs are counted likewise. A percentage is null where the mean size is within the margin. Agreement between methods doesn't show that they're right.", "quantities": [{"quantity": "the static solution energy from the guest's element, with the removed atom going to its own pure element, in eV", "methods_and_checks": ["Calculated in VASP, in an ideal crystal, at r²SCAN's structures, which began from learned potentials' searches. The other methods are single points. We found no sound measurement for this sort of guest and host, so these values are unchecked."], "members": [{"member": "H", "note": "The guest's element is taken as H₂ gas. N has 2 kinds of site, and its lowest vacancy found is on the Wyckoff site 2d with or without the guest.", "r²SCAN": 3.01, "r²SCAN+rVV10": 3.14, "PBEsol": 2.98, "RPBE": 2.48}, {"member": "B", "note": "The guest's element is taken as α-rhombohedral B. This crystal has empty places, and in the lowest interstitial at least one of its atoms has left its own site, which may take a high barrier. The values assume that such an atom stays near, though it may go off altogether and leave the guest with a vacancy. By the quicker settings, the guest in the undisturbed crystal lies about 0.1 eV higher, and would have a higher solution energy, a stronger binding to vacancies and perhaps a lower barrier, by up to that much. N has 2 kinds of site, and its lowest vacancy found is on the Wyckoff site 2d with or without the guest. Its own record lists a doubt.", "r²SCAN": 1.67, "r²SCAN+rVV10": 1.83, "PBEsol": 1.97, "RPBE": 1.11}, {"member": "C", "note": "The guest's element is taken as diamond, which is not its standard state. This crystal has empty places, and in the lowest interstitial at least one of its atoms has left its own site, which may take a high barrier. The values assume that such an atom stays near, though it may go off altogether and leave the guest with a vacancy. By the quicker settings, the guest in the undisturbed crystal lies about 0.1 eV higher, and would have a higher solution energy, a stronger binding to vacancies and perhaps a lower barrier, by up to that much. N has 2 kinds of site, and its lowest vacancy found is on the Wyckoff site 2d with or without the guest. Its own record lists a doubt.", "r²SCAN": 1.08, "r²SCAN+rVV10": 1.23, "PBEsol": 1.33, "RPBE": 0.57}, {"member": "O", "note": "The guest's element is taken as O₂ gas. N has 2 kinds of site, and its lowest vacancy found is on the Wyckoff site 2d alone, and on the site 1a with the guest, so the binding energy includes that move.", "r²SCAN": -0.75, "r²SCAN+rVV10": -0.73, "PBEsol": -0.55, "RPBE": -0.6}, {"member": "F", "note": "The guest's element is taken as F₂ gas. N has 2 kinds of site, and its lowest vacancy found is on the Wyckoff site 2d with or without the guest.", "r²SCAN": 1.84, "r²SCAN+rVV10": 1.93, "PBEsol": 2.34, "RPBE": 1.92}, {"member": "Cl", "note": "The guest's element is taken as Cl₂ gas. This crystal has empty places, and in the lowest interstitial at least one of its atoms has left its own site, which may take a high barrier. The values assume that such an atom stays near, though it may go off altogether and leave the guest with a vacancy. By the quicker settings, the guest in the undisturbed crystal lies about 0.3 eV higher, and would have a higher solution energy, a stronger binding to vacancies and perhaps a lower barrier, by up to that much. N has 2 kinds of site, and its lowest vacancy found is on the Wyckoff site 2d with or without the guest. Its own record lists a doubt.", "r²SCAN": 5.07, "r²SCAN+rVV10": 5.05, "PBEsol": 5.0, "RPBE": 4.94}], "agreement": {"margin": 0.03, "all methods": {"on_each_member's_sign": {"agree": 6, "disagree": 0}, "on_each_pair's_order": {"agree": 15, "disagree": 0}}, "r²SCAN+rVV10 against r²SCAN": {"on_each_member's_sign": {"agree": 6, "disagree": 0}, "on_each_pair's_order": {"agree": 15, "disagree": 0}, "mean_difference": 0.0883, "mean_absolute_difference_as_percent_of_the_mean_size": 4.2, "mean_absolute_difference_in_changes_between_members_as_percent_of_their_mean_size": 3.8}, "PBEsol against r²SCAN": {"on_each_member's_sign": {"agree": 6, "disagree": 0}, "on_each_pair's_order": {"agree": 15, "disagree": 0}, "mean_difference": 0.192, "mean_absolute_difference_as_percent_of_the_mean_size": 10.1, "mean_absolute_difference_in_changes_between_members_as_percent_of_their_mean_size": 11.1}, "RPBE against r²SCAN": {"on_each_member's_sign": {"agree": 6, "disagree": 0}, "on_each_pair's_order": {"agree": 15, "disagree": 0}, "mean_difference": -0.25, "mean_absolute_difference_as_percent_of_the_mean_size": 14.6, "mean_absolute_difference_in_changes_between_members_as_percent_of_their_mean_size": 16.4}}}, {"quantity": "the static binding energy of an interstitial guest to the vacancy, positive where they attract, in eV", "methods_and_checks": ["Calculated in VASP, in an ideal crystal, at r²SCAN's structures, which began from learned potentials' searches. The other methods are single points. We found no sound measurement for this sort of guest and host, so these values are unchecked."], "members": [{"member": "H", "note": "N has 2 kinds of site, and its lowest vacancy found is on the Wyckoff site 2d with or without the guest.", "r²SCAN": 0.61, "r²SCAN+rVV10": 0.61, "PBEsol": 0.58, "RPBE": 0.57}, {"member": "B", "note": "This crystal has empty places, and in the lowest interstitial at least one of its atoms has left its own site, which may take a high barrier. The values assume that such an atom stays near, though it may go off altogether and leave the guest with a vacancy. By the quicker settings, the guest in the undisturbed crystal lies about 0.1 eV higher, and would have a higher solution energy, a stronger binding to vacancies and perhaps a lower barrier, by up to that much. N has 2 kinds of site, and its lowest vacancy found is on the Wyckoff site 2d with or without the guest. Its own record lists a doubt.", "r²SCAN": 1.98, "r²SCAN+rVV10": 1.99, "PBEsol": 1.94, "RPBE": 1.9}, {"member": "C", "note": "This crystal has empty places, and in the lowest interstitial at least one of its atoms has left its own site, which may take a high barrier. The values assume that such an atom stays near, though it may go off altogether and leave the guest with a vacancy. By the quicker settings, the guest in the undisturbed crystal lies about 0.1 eV higher, and would have a higher solution energy, a stronger binding to vacancies and perhaps a lower barrier, by up to that much. N has 2 kinds of site, and its lowest vacancy found is on the Wyckoff site 2d with or without the guest. Its own record lists a doubt.", "r²SCAN": 2.0, "r²SCAN+rVV10": 2.01, "PBEsol": 1.99, "RPBE": 1.93}, {"member": "O", "note": "N has 2 kinds of site, and its lowest vacancy found is on the Wyckoff site 2d alone, and on the site 1a with the guest, so the binding energy includes that move.", "r²SCAN": 1.74, "r²SCAN+rVV10": 1.75, "PBEsol": 1.75, "RPBE": 1.68}, {"member": "F", "note": "N has 2 kinds of site, and its lowest vacancy found is on the Wyckoff site 2d with or without the guest.", "r²SCAN": 0.97, "r²SCAN+rVV10": 0.98, "PBEsol": 1.08, "RPBE": 0.99}, {"member": "Cl", "note": "This crystal has empty places, and in the lowest interstitial at least one of its atoms has left its own site, which may take a high barrier. The values assume that such an atom stays near, though it may go off altogether and leave the guest with a vacancy. By the quicker settings, the guest in the undisturbed crystal lies about 0.3 eV higher, and would have a higher solution energy, a stronger binding to vacancies and perhaps a lower barrier, by up to that much. N has 2 kinds of site, and its lowest vacancy found is on the Wyckoff site 2d with or without the guest. Its own record lists a doubt.", "r²SCAN": 2.29, "r²SCAN+rVV10": 2.3, "PBEsol": 2.21, "RPBE": 2.17}], "agreement": {"margin": 0.03, "all methods": {"on_each_member's_sign": {"agree": 6, "disagree": 0}, "on_each_pair's_order": {"agree": 14, "disagree": 0, "too_close_to_tell": 1}}, "r²SCAN+rVV10 against r²SCAN": {"on_each_member's_sign": {"agree": 6, "disagree": 0}, "on_each_pair's_order": {"agree": 14, "disagree": 0, "too_close_to_tell": 1}, "mean_difference": 0.00833, "mean_absolute_difference_as_percent_of_the_mean_size": 0.5, "mean_absolute_difference_in_changes_between_members_as_percent_of_their_mean_size": 0.4}, "PBEsol against r²SCAN": {"on_each_member's_sign": {"agree": 6, "disagree": 0}, "on_each_pair's_order": {"agree": 14, "disagree": 0, "too_close_to_tell": 1}, "mean_difference": -0.00667, "mean_absolute_difference_as_percent_of_the_mean_size": 2.9, "mean_absolute_difference_in_changes_between_members_as_percent_of_their_mean_size": 9.5}, "RPBE against r²SCAN": {"on_each_member's_sign": {"agree": 6, "disagree": 0}, "on_each_pair's_order": {"agree": 14, "disagree": 0, "too_close_to_tell": 1}, "mean_difference": -0.0583, "mean_absolute_difference_as_percent_of_the_mean_size": 4.1, "mean_absolute_difference_in_changes_between_members_as_percent_of_their_mean_size": 7.1}}}]}